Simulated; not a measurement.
{"subject": "Diffusion of the Al vacancy along the Σ5 (310)[001] symmetric tilt boundary of RhAl (CsCl type)", "series": ["Vacancies, alone or with a guest, diffusing along the Σ5 (310)[001] symmetric tilt boundary of RhAl (CsCl type), in which the moving element changes", "Diffusion of the Al vacancy along grain boundaries of RhAl (CsCl type), in which the boundary changes"], "method": "Plane-wave PAW r²SCAN in our DFT code, at a cutoff of 450 eV, with no spin–orbit coupling, zero-point energy, tunnelling or entropy. The periodic cell has 156 sites and one defect, 8.9 Å from its images. Its size is fixed, as are the atoms at its second boundary, 12.7 Å away. The perfect crystal's cell has 128 sites, and meshes that are about as dense. A learned potential proposed the defect's forms and the hops between them, some of several atoms at once, within about 4.5 Å of the boundary. An optimiser of ours then relaxed on r²SCAN's forces the forms that might be lowest, and the forms and saddles of the lowest routes, aiming at 0.03 eV/Å, on 5 k-points and with a Gaussian smearing of 0.25 eV. Those runs had no spin. For some lesser hop it found only a path that stays under the route's top, and no saddle. Hops in which atoms pass from site to site in a ring round the cell, or that take an antisite about half its width from the rest of the defect, were left out. Each relaxed hop was traced from end to end, in steps that move no atom by more than about 1 Å, so a short one may have no points but its ends and its top. No frequencies were calculated. Each energy is a single point on 27 k-points, with a search for lower electronic states, extrapolated from a smearing of 0.15 eV. There the program solves a few k-points and interpolates to the rest, and the search's trials take a coarser mesh. The other methods are such single points on r²SCAN's deciding structures, on 27 k-points, scaled to their own volume of RhAl: PBEsol (360 eV, lengths × 0.9977) and RPBE (360 eV, lengths × 1.0142). Lengths, charges and moments are r²SCAN's. A route is a chain of hops that carries the defect on without end, at least partly along the named direction, and its migration barrier is its highest point over that defect's lowest form. Either element could hop into the vacancy, making antisites near it (up to three in the search's starts), so the defect is any such group that lacks one Al atom, and it travels whole. Routes that need a second vacancy are left out. The clean boundary has the crystal's composition, and a strongly bound defect may mean that a real one doesn't. Each migration barrier counts from the lowest state in its own cell, so where the boundary binds the mover it can have a higher one than the crystal and still carry more.", "known_errors": "In random cases without a gap, a second search, twice as hard and on another potential, changed the easiest direction's value by 0.03 eV on average (2% of the mean value), and by over 0.1 eV in 4 of 32, and the other direction's by 0.02 eV on average (1% of the mean value), and by over 0.1 eV in 3 of 32. In tests, mostly of metals' grain boundaries, a new search in a cell of about twice the area changed the easiest direction's value by 0.15 eV on average (8% of the mean value), and by over 0.1 eV in 7 of 12, and the other direction's by 0.13 eV on average (6% of the mean value), and by over 0.1 eV in 3 of 11. One ordered boundary or interface at 0 K isn't a real one, which is more disordered and has many routes. ", "lab_check": "Too few measurements could be compared to pass or fail our migration barriers in conducting compounds. The mean error of r²SCAN was 1.56 eV for 3 loosely measured activation energies of guests in films of TiN (205% of their size, with all of ours too high). Such measurements disagree widely, and a film may have open gaps between its grains.", "clean_boundary": {"method": "r²SCAN", "crystal": "CsCl type", "sigma": 5, "disorientation_deg": 36.87, "energy_J_m2": 1.503, "excess_volume_A": 0.47, "work_of_separation_J_m2": 3.5, "roomiest_hole_radius_A": 2.24, "roomiest_hole_radius_in_the_bulk_A": 1.67, "repeat_in_coincidence_cells": 1, "found_by": "A search of 1,000 trials on interatomic potentials, ranked by the learned PET-MAD, varied the grains' slide, the boundary's number of atoms and its repeat, at the crystal's composition. r²SCAN relaxed the lowest candidates, and this is the lowest of those that ended soundly, or the simplest that ties with it."}, "in_the_perfect_crystal": [{"defect": "the Al vacancy", "searched": {"PET-MAD": {"starts": 131, "forms": 91, "paths": 24}, "r²SCAN": {"forms": 8, "paths": 1}}, "forms": [{"form": "A", "emptiest_Al_site_before_it_was_emptied": {"neighbours_A": {"Rh": [2.58, 2.58, 2.58, 2.58, 2.58, 2.58, 2.58, 2.58], "Al": [2.98, 2.98, 2.98, 2.98, 2.98, 2.98]}, "next_atom_beyond_those_A": 4.21, "Voronoi_volume_A3": 13.2}, "nearest_atom_to_that_site_now_A": 2.59, "over_the_lowest_form_eV": {"r²SCAN": 0.0}}, {"form": "B", "antisites": ["Rh on Al, 2.6 Å from the empty site"], "element_of_the_empty_site": "Rh", "emptiest_Rh_site_before_it_was_emptied": {"neighbours_A": {"Al": [2.58, 2.58, 2.58, 2.58, 2.58, 2.58, 2.58, 2.58], "Rh": [2.98, 2.98, 2.98, 2.98, 2.98, 2.98]}, "next_atom_beyond_those_A": 4.21, "Voronoi_volume_A3": 13.2}, "nearest_atom_to_that_site_now_A": 2.2, "over_the_lowest_form_eV": {"r²SCAN": 2.17}}, {"form": "C", "antisites": ["Rh on Al, 4.9 Å from the empty site"], "element_of_the_empty_site": "Rh", "emptiest_Rh_site_before_it_was_emptied": {"neighbours_A": {"Al": [2.58, 2.58, 2.58, 2.58, 2.58, 2.58, 2.58, 2.58], "Rh": [2.98, 2.98, 2.98, 2.98, 2.98, 2.98]}, "next_atom_beyond_those_A": 4.21, "Voronoi_volume_A3": 13.2}, "nearest_atom_to_that_site_now_A": 2.47, "over_the_lowest_form_eV": {"r²SCAN": 2.79}}, {"form": "D", "antisites": ["Al on Rh, 4.9 Å from the empty site", "Rh on Al, 5.2 Å from the empty site"], "element_of_the_empty_site": "Al", "emptiest_Al_site_before_it_was_emptied": {"neighbours_A": {"Rh": [2.58, 2.58, 2.58, 2.58, 2.58, 2.58, 2.58, 2.58], "Al": [2.98, 2.98, 2.98, 2.98, 2.98, 2.98]}, "next_atom_beyond_those_A": 4.21, "Voronoi_volume_A3": 13.2}, "nearest_atom_to_that_site_now_A": 2.41, "over_the_lowest_form_eV": {"r²SCAN": 4.6}}, {"form": "E", "antisites": ["Al on Rh, 4.9 Å from the empty site", "Rh on Al, 4.2 Å from the empty site"], "element_of_the_empty_site": "Al", "emptiest_Al_site_before_it_was_emptied": {"neighbours_A": {"Rh": [2.58, 2.58, 2.58, 2.58, 2.58, 2.58, 2.58, 2.58], "Al": [2.98, 2.98, 2.98, 2.98, 2.98, 2.98]}, "next_atom_beyond_those_A": 4.21, "Voronoi_volume_A3": 13.2}, "nearest_atom_to_that_site_now_A": 2.5, "over_the_lowest_form_eV": {"r²SCAN": 4.65}}, {"form": "F", "antisites": ["Al on Rh, 3.0 Å from the empty site", "Rh on Al, 2.6 Å from the empty site", "Rh on Al, 2.6 Å from the empty site"], "element_of_the_empty_site": "Rh", "emptiest_Rh_site_before_it_was_emptied": {"neighbours_A": {"Al": [2.58, 2.58, 2.58, 2.58, 2.58, 2.58, 2.58, 2.58], "Rh": [2.98, 2.98, 2.98, 2.98, 2.98, 2.98]}, "next_atom_beyond_those_A": 4.21, "Voronoi_volume_A3": 13.2}, "nearest_atom_to_that_site_now_A": 2.02, "over_the_lowest_form_eV": {"r²SCAN": 4.73}}, {"form": "G", "antisites": ["Al on Rh, 4.9 Å from the empty site", "Rh on Al, 3.0 Å from the empty site"], "element_of_the_empty_site": "Al", "emptiest_Al_site_before_it_was_emptied": {"neighbours_A": {"Rh": [2.58, 2.58, 2.58, 2.58, 2.58, 2.58, 2.58, 2.58], "Al": [2.98, 2.98, 2.98, 2.98, 2.98, 2.98]}, "next_atom_beyond_those_A": 4.21, "Voronoi_volume_A3": 13.2}, "nearest_atom_to_that_site_now_A": 2.53, "over_the_lowest_form_eV": {"r²SCAN": 4.9}}, {"form": "H", "antisites": ["Al on Rh, 3.0 Å from the empty site", "Rh on Al, 2.6 Å from the empty site", "Rh on Al, 4.9 Å from the empty site"], "element_of_the_empty_site": "Rh", "emptiest_Rh_site_before_it_was_emptied": {"neighbours_A": {"Al": [2.58, 2.58, 2.58, 2.58, 2.58, 2.58, 2.58, 2.58], "Rh": [2.98, 2.98, 2.98, 2.98, 2.98, 2.98]}, "next_atom_beyond_those_A": 4.21, "Voronoi_volume_A3": 13.2}, "nearest_atom_to_that_site_now_A": 2.14, "over_the_lowest_form_eV": {"r²SCAN": 5.53}}], "main_hops": [{"hop": 1, "between_forms": ["A", "A"], "atoms_that_move_A": [["Al", 2.86]], "Al_at_the_top": {"neighbours_A": {"Rh": [2.28, 2.28, 2.28, 2.28]}, "next_atom_beyond_those_A": 3.3, "Voronoi_volume_A3": 16.9, "Bader_charge_e": 2.05}, "top_over_its_two_ends_eV": {"r²SCAN": [2.22, 2.22]}, "top_over_the_lowest_form_eV": {"r²SCAN": 2.22}}], "lowest_route_in_any_direction": {"hops_in_a_repeat": 1, "repeat_A": 2.98, "highest_hop": 1, "migration_barrier_eV": {"r²SCAN": 2.22, "PBEsol": 2.15, "RPBE": 1.95}}}], "at_the_boundary": [{"defect": "the Al vacancy", "searched": {"PET-MAD": {"starts": 787, "forms": 255, "paths": 118}, "r²SCAN": {"forms": 8, "paths": 4}}, "forms": [{"form": "A", "emptiest_Al_site_before_it_was_emptied": {"height_A": 1.3, "neighbours_A": {"Rh": [2.5, 2.5, 2.53, 2.53, 2.62, 2.62], "Al": [2.6, 2.84, 2.9, 2.98, 2.98, 3.13]}, "next_atom_beyond_those_A": 3.96, "Voronoi_volume_A3": 14.2}, "nearest_atom_to_that_site_now_A": 2.23, "over_the_lowest_form_eV": {"r²SCAN": 0.0}}, {"form": "B", "emptiest_Al_site_before_it_was_emptied": {"height_A": 1.3, "neighbours_A": {"Rh": [2.5, 2.5, 2.53, 2.53, 2.62, 2.62], "Al": [2.6, 2.84, 2.9, 2.98, 2.98, 3.13]}, "next_atom_beyond_those_A": 3.96, "Voronoi_volume_A3": 14.2}, "nearest_atom_to_that_site_now_A": 1.39, "host_atoms_well_off_their_sites": 1, "over_the_lowest_form_eV": {"r²SCAN": 0.15}}, {"form": "C", "emptiest_Al_site_before_it_was_emptied": {"height_A": 3.97, "neighbours_A": {"Rh": [2.57, 2.57, 2.58, 2.58, 2.59, 2.59, 2.62, 2.62], "Al": [2.84, 2.95, 2.98, 2.98, 3.02, 3.02]}, "next_atom_beyond_those_A": 4.12, "Voronoi_volume_A3": 13.3}, "nearest_atom_to_that_site_now_A": 2.59, "over_the_lowest_form_eV": {"r²SCAN": 0.83}}, {"form": "D", "emptiest_Al_site_before_it_was_emptied": {"height_A": 1.94, "neighbours_A": {"Rh": [2.51, 2.51, 2.64, 2.64, 2.69, 2.69, 2.71, 2.71], "Al": [2.9, 2.98, 2.98, 3.01, 3.16]}, "next_atom_beyond_those_A": 3.88, "Voronoi_volume_A3": 14.4}, "nearest_atom_to_that_site_now_A": 2.5, "over_the_lowest_form_eV": {"r²SCAN": 1.14}}, {"form": "E", "emptiest_Al_site_before_it_was_emptied": {"height_A": 3.06, "neighbours_A": {"Rh": [2.47, 2.47, 2.59, 2.59, 2.6, 2.6, 2.61, 2.61], "Al": [2.95, 2.98, 2.98, 2.98, 3.01, 3.2]}, "next_atom_beyond_those_A": 4.18, "Voronoi_volume_A3": 13.2}, "nearest_atom_to_that_site_now_A": 2.38, "over_the_lowest_form_eV": {"r²SCAN": 1.24}}, {"form": "F", "emptiest_Al_site_before_it_was_emptied": {"height_A": 0.0, "neighbours_A": {"Rh": [2.69, 2.69, 2.69, 2.69, 2.73, 2.73, 2.73, 2.73], "Al": [2.98, 2.98, 3.13, 3.13, 3.2, 3.2]}, "next_atom_beyond_those_A": 4.21, "Voronoi_volume_A3": 15.7}, "nearest_atom_to_that_site_now_A": 2.68, "over_the_lowest_form_eV": {"r²SCAN": 1.24}}, {"form": "G", "antisites": ["Rh on Al, 2.5 Å from the empty site"], "element_of_the_empty_site": "Rh", "emptiest_Rh_site_before_it_was_emptied": {"height_A": 3.06, "neighbours_A": {"Al": [2.5, 2.5, 2.57, 2.57, 2.62, 2.62, 2.64, 2.64], "Rh": [2.92, 2.98, 2.98, 2.98, 3.02, 3.15]}, "next_atom_beyond_those_A": 4.17, "Voronoi_volume_A3": 13.3}, "nearest_atom_to_that_site_now_A": 2.15, "over_the_lowest_form_eV": {"r²SCAN": 1.5}}, {"form": "H", "antisites": ["Rh on Al, 4.9 Å from the empty site"], "element_of_the_empty_site": "Rh", "emptiest_Rh_site_before_it_was_emptied": {"height_A": 1.29, "neighbours_A": {"Al": [2.47, 2.47, 2.51, 2.51, 2.69, 2.69], "Rh": [2.59, 2.89, 2.92, 2.98, 2.98]}, "next_atom_beyond_those_A": 3.3, "Voronoi_volume_A3": 14.3}, "nearest_atom_to_that_site_now_A": 2.36, "over_the_lowest_form_eV": {"r²SCAN": 1.55}}], "main_hops": [{"hop": 1, "between_forms": ["A", "A"], "atoms_that_move_A": [["Al", 2.87]], "Al_at_the_top": {"height_A": 0.91, "neighbours_A": {"Rh": [2.27, 2.38, 2.44], "Al": [2.66, 2.66]}, "next_atom_beyond_those_A": 3.12, "Voronoi_volume_A3": 17.4}, "top_over_its_two_ends_eV": {"r²SCAN": [1.06, 1.06]}, "top_over_the_lowest_form_eV": {"r²SCAN": 1.06}}, {"hop": 2, "between_forms": ["A", "D"], "atoms_that_move_A": [["Al", 2.7]], "Al_at_the_top": {"height_A": 1.43, "neighbours_A": {"Rh": [2.35, 2.36, 2.37, 2.37]}, "next_atom_beyond_those_A": 2.83, "Voronoi_volume_A3": 17.4}, "top_over_its_two_ends_eV": {"r²SCAN": [1.89, 0.74]}, "top_over_the_lowest_form_eV": {"r²SCAN": 1.89}}, {"hop": 3, "between_forms": ["C", "A"], "atoms_that_move_A": [["Al", 2.63]], "Al_at_the_top": {"height_A": 2.44, "neighbours_A": {"Rh": [2.29, 2.29, 2.31, 2.31]}, "next_atom_beyond_those_A": 3.2, "Voronoi_volume_A3": 17.1}, "top_over_its_two_ends_eV": {"r²SCAN": [1.18, 2.01]}, "top_over_the_lowest_form_eV": {"r²SCAN": 2.01}}, {"hop": 4, "between_forms": ["E", "D"], "atoms_that_move_A": [["Al", 2.95]], "Al_at_the_top": {"height_A": 2.48, "neighbours_A": {"Rh": [2.26, 2.26, 2.33, 2.33]}, "next_atom_beyond_those_A": 3.31, "Voronoi_volume_A3": 17.8}, "top_over_its_two_ends_eV": {"r²SCAN": [1.97, 2.06]}, "top_over_the_lowest_form_eV": {"r²SCAN": 3.21}}], "lowest_route_along_[001]": {"hops_in_a_repeat": 1, "repeat_A": {"[001]": 2.98, "[1-30]": 0.0}, "highest_hop": 1, "migration_barrier_eV": {"r²SCAN": 1.06, "PBEsol": 1.05, "RPBE": 0.95}}, "lowest_route_along_[1-30]": {"hops_in_a_repeat": 4, "repeat_A": {"[001]": 0.0, "[1-30]": 9.42}, "highest_hop": 4, "migration_barrier_eV": {"r²SCAN": 3.21, "PBEsol": 3.26, "RPBE": 2.86}}}], "result": {"in the perfect crystal": {"migration_barrier_eV": {"r²SCAN": 2.22, "PBEsol": 2.15, "RPBE": 1.95}}, "along [001]": {"migration_barrier_eV": {"r²SCAN": 1.06, "PBEsol": 1.05, "RPBE": 0.95}}, "along [1-30]": {"migration_barrier_eV": {"r²SCAN": 3.21, "PBEsol": 3.26, "RPBE": 2.86}}, "segregation_energy_eV_negative_if_bound": {"r²SCAN": -0.17, "PBEsol": -0.24, "RPBE": -0.15}, "easiest_top_over_the_lowest_state_in_the_perfect_crystal_eV": {"r²SCAN": 0.89, "PBEsol": 0.8, "RPBE": 0.81}, "easiest_direction_less_the_perfect_crystal_eV": {"r²SCAN": -1.16, "PBEsol": -1.1, "RPBE": -1.0}, "agreement": "The methods agree on the sign. In r²SCAN, PBEsol and RPBE the migration barrier is lower along the boundary. They span 0.16 eV, or 14% of the largest.", "with_the_segregation_energy_counted": {"about": "That difference plus the segregation energy is the change in the activation energy of the flux that this defect carries, while it's dilute and in equilibrium with the perfect crystal. A strongly bound one soon fills its sites, and then gains less. Another defect may carry more.", "easiest_direction_less_the_perfect_crystal_eV": {"r²SCAN": -1.33, "PBEsol": -1.35, "RPBE": -1.15}, "agreement": "The methods agree on the sign. In r²SCAN, PBEsol and RPBE that flux has a lower activation energy along the boundary. They span 0.20 eV, or 15% of the largest."}, "second_code": "On the same structures and the relaxations' k-points, r²SCAN gives the easiest route a migration barrier of 1.07 eV in our DFT code and 1.06 eV in VASP, 1% apart.", "log10_rates": {"about": "The common logarithm of (kT/h) exp(−E/kT), per second, with that migration barrier as E. The prefactor is assumed, and entropies and correlation are left out, so it may be off by a few powers of ten. It's for a defect that is already there.", "at_100_C": {"easiest direction": {"r²SCAN": -1.4, "PBEsol": -1.3, "RPBE": 0.1, "spread": 1.5}, "perfect crystal": {"r²SCAN": -17.1, "PBEsol": -16.1, "RPBE": -13.4, "spread": 3.7}}, "at_400_C": {"easiest direction": {"r²SCAN": 5.2, "PBEsol": 5.3, "RPBE": 6.0, "spread": 0.8}, "perfect crystal": {"r²SCAN": -3.5, "PBEsol": -2.9, "RPBE": -1.5, "spread": 2.0}}}}, "structures": {"of": "the Al vacancy, at the boundary, relaxed in r²SCAN", "cell_A": [[8.9356, 0.0, 0.0], [0.0, 9.419, 0.0], [0.0, 0.0, 25.4271]], "boundary_at_z_A": 12.71, "symbols": "Rh Rh Rh Rh Rh Rh Rh Rh Rh Al Al Al Al Al Al Al Al Al Al Al Al Al Al Al Rh Rh Rh Rh Rh Rh Rh Rh Rh Rh Rh Rh Rh Rh Rh Rh Rh Rh Rh Rh Rh Rh Rh Rh Rh Rh Rh Rh Rh Rh Rh Rh Rh Rh Rh Rh Rh Rh Rh Rh Rh Rh Rh Rh Rh Rh Rh Rh Rh Rh Rh Rh Rh Rh Rh Rh Rh Rh Rh Rh Rh Rh Rh Rh Rh Rh Rh Rh Rh Al Al Al Al Al Al Al Al Al Al Al Al Al Al Al Al Al Al Al Al Al Al Al Al Al Al Al Al Al Al Al Al Al Al Al Al Al Al Al Al Al Al Al Al Al Al Al Al Al Al Al Al Al Al Al Al Al Al Al Al Al Al", "lowest_form_A": [[0.0, 4.36, 0.0], [0.0, 1.32, 1.29], [0.0, 1.32, 24.13], [2.98, 4.36, 0.0], [2.98, 1.32, 1.29], [2.98, 1.32, 24.13], [5.96, 4.36, 0.0], [5.96, 1.32, 1.29], [5.96, 1.32, 24.13], [1.49, 8.92, 0.0], [1.49, 6.07, 1.3], [1.49, 3.24, 1.94], [1.49, 3.24, 23.49], [1.49, 6.07, 24.12], [4.47, 8.92, 0.0], [4.47, 6.07, 1.3], [4.47, 3.24, 1.94], [4.47, 3.24, 23.49], [4.47, 6.07, 24.12], [7.45, 8.92, 0.0], [7.45, 6.07, 1.3], [7.45, 3.24, 1.94], [7.45, 3.24, 23.49], [7.45, 6.07, 24.12], [-0.0, 7.96, 2.08], [-0.0, 5.1, 3.07], [-0.0, 2.36, 4.03], [-0.0, 8.94, 4.97], [-0.0, 6.11, 5.88], [0.0, 3.3, 6.88], [0.0, 0.49, 7.78], [0.0, 7.08, 8.71], [0.02, 4.3, 9.68], [-0.02, 1.42, 10.69], [0.0, 8.05, 11.44], [-0.04, 5.16, 12.74], [0.0, 8.09, 13.99], [0.02, 1.47, 14.71], [0.02, 4.29, 15.72], [0.0, 7.07, 16.72], [0.0, 0.49, 17.64], [0.0, 3.3, 18.54], [0.0, 6.11, 19.55], [0.0, 8.94, 20.45], [0.0, 2.35, 21.39], [0.0, 5.1, 22.36], [-0.0, 7.96, 23.34], [2.98, 7.96, 2.08], [2.98, 5.1, 3.07], [2.98, 2.36, 4.03], [2.98, 8.94, 4.97], [2.98, 6.11, 5.88], [2.97, 3.3, 6.88], [2.97, 0.49, 7.78], [2.97, 7.08, 8.71], [2.96, 4.3, 9.68], [2.99, 1.42, 10.69], [2.97, 8.05, 11.44], [3.02, 5.16, 12.74], [2.98, 8.09, 13.99], [2.96, 1.47, 14.71], [2.96, 4.29, 15.72], [2.98, 7.07, 16.72], [2.98, 0.49, 17.64], [2.98, 3.3, 18.54], [2.98, 6.11, 19.55], [2.98, 8.94, 20.45], [2.98, 2.35, 21.39], [2.98, 5.1, 22.36], [2.98, 7.96, 23.34], [5.96, 7.96, 2.09], [5.96, 5.1, 3.07], [5.96, 2.36, 4.04], [5.96, 8.94, 4.97], [5.96, 6.11, 5.89], [5.96, 3.31, 6.89], [5.96, 0.48, 7.78], [5.96, 7.07, 8.71], [5.96, 4.3, 9.69], [5.95, 1.46, 10.67], [5.96, 8.08, 11.43], [5.96, 5.08, 12.71], [5.96, 8.09, 13.99], [5.96, 1.46, 14.76], [5.96, 4.31, 15.75], [5.96, 7.06, 16.72], [5.96, 0.48, 17.64], [5.96, 3.31, 18.54], [5.96, 6.11, 19.54], [5.96, 8.94, 20.45], [5.96, 2.36, 21.39], [5.96, 5.1, 22.36], [5.96, 7.96, 23.34], [1.49, 0.45, 3.07], [1.49, 7.06, 3.98], [1.49, 4.21, 4.97], [1.49, 1.42, 5.9], [1.49, 8.01, 6.86], [1.49, 5.21, 7.8], [1.49, 2.38, 8.86], [1.49, 8.98, 9.69], [1.49, 6.09, 10.81], [1.49, 0.46, 12.68], [1.49, 3.33, 13.64], [1.49, 6.16, 14.64], [1.49, 8.98, 15.74], [1.49, 2.37, 16.61], [1.49, 5.21, 17.63], [1.49, 8.0, 18.57], [1.49, 1.42, 19.53], [1.49, 4.21, 20.46], [1.49, 7.06, 21.44], [1.49, 0.45, 22.36], [4.47, 0.45, 3.07], [4.47, 7.06, 3.99], [4.47, 4.21, 4.98], [4.47, 1.42, 5.9], [4.46, 8.0, 6.86], [4.44, 5.2, 7.82], [4.45, 2.36, 8.78], [4.45, 8.99, 9.69], [4.46, 6.16, 10.76], [4.41, 3.36, 11.41], [4.46, 0.49, 12.7], [4.47, 3.37, 13.99], [4.47, 6.17, 14.65], [4.46, 8.98, 15.74], [4.46, 2.36, 16.64], [4.46, 5.21, 17.62], [4.47, 8.0, 18.57], [4.47, 1.42, 19.53], [4.47, 4.21, 20.45], [4.47, 7.06, 21.44], [4.47, 0.45, 22.36], [7.44, 0.45, 3.07], [7.44, 7.06, 3.99], [7.45, 4.21, 4.98], [7.44, 1.42, 5.9], [7.45, 8.0, 6.86], [7.47, 5.2, 7.82], [7.46, 2.36, 8.78], [7.46, 8.99, 9.69], [7.45, 6.16, 10.76], [7.5, 3.36, 11.41], [7.45, 0.49, 12.7], [7.45, 3.37, 13.99], [7.45, 6.17, 14.65], [7.45, 8.98, 15.74], [7.46, 2.36, 16.64], [7.46, 5.21, 17.62], [7.45, 8.0, 18.57], [7.45, 1.42, 19.53], [7.45, 4.2, 20.45], [7.44, 7.06, 21.44], [7.45, 0.45, 22.36]], "top_of_the_easiest_route_A": [[0.0, 4.36, 0.0], [0.0, 1.32, 1.29], [0.0, 1.32, 24.13], [2.98, 4.36, 0.0], [2.98, 1.32, 1.29], [2.98, 1.32, 24.13], [5.96, 4.36, 0.0], [5.96, 1.32, 1.29], [5.96, 1.32, 24.13], [1.49, 8.92, 0.0], [1.49, 6.07, 1.3], [1.49, 3.24, 1.94], [1.49, 3.24, 23.49], [1.49, 6.07, 24.12], [4.47, 8.92, 0.0], [4.47, 6.07, 1.3], [4.47, 3.24, 1.94], [4.47, 3.24, 23.49], [4.47, 6.07, 24.12], [7.45, 8.92, 0.0], [7.45, 6.07, 1.3], [7.45, 3.24, 1.94], [7.45, 3.24, 23.49], [7.45, 6.07, 24.12], [0.0, 7.96, 2.08], [-0.0, 5.09, 3.06], [0.0, 2.33, 4.03], [-0.0, 8.91, 4.95], [-0.0, 6.08, 5.87], [-0.0, 3.26, 6.87], [-0.0, 0.43, 7.74], [-0.0, 7.01, 8.69], [-0.0, 4.25, 9.65], [-0.0, 1.23, 10.52], [-0.0, 7.97, 11.42], [0.0, 5.25, 12.82], [0.0, 8.15, 13.98], [0.0, 1.6, 14.63], [0.0, 4.36, 15.73], [0.0, 7.13, 16.72], [0.0, 0.54, 17.62], [0.0, 3.34, 18.54], [0.0, 6.15, 19.55], [0.0, 8.97, 20.45], [0.0, 2.38, 21.39], [0.0, 5.12, 22.36], [-0.0, 7.97, 23.34], [2.98, 7.96, 2.08], [2.98, 5.09, 3.06], [2.98, 2.33, 4.03], [2.98, 8.91, 4.96], [2.98, 6.08, 5.88], [2.98, 3.26, 6.87], [2.98, 0.45, 7.76], [2.98, 7.02, 8.7], [2.96, 4.25, 9.7], [2.98, 1.39, 10.67], [2.98, 8.02, 11.44], [3.02, 5.22, 12.77], [2.98, 8.15, 13.99], [2.98, 1.52, 14.74], [2.98, 4.36, 15.77], [2.98, 7.12, 16.72], [2.97, 0.53, 17.64], [2.98, 3.34, 18.55], [2.98, 6.15, 19.56], [2.98, 8.97, 20.46], [2.98, 2.38, 21.39], [2.98, 5.12, 22.36], [2.98, 7.97, 23.34], [5.96, 7.96, 2.08], [5.96, 5.09, 3.06], [5.96, 2.33, 4.03], [5.96, 8.91, 4.96], [5.95, 6.08, 5.88], [5.96, 3.26, 6.87], [5.95, 0.45, 7.76], [5.95, 7.02, 8.7], [5.97, 4.25, 9.7], [5.95, 1.39, 10.67], [5.95, 8.02, 11.44], [5.92, 5.21, 12.77], [5.96, 8.15, 13.99], [5.96, 1.52, 14.74], [5.96, 4.36, 15.77], [5.96, 7.12, 16.72], [5.96, 0.53, 17.64], [5.96, 3.34, 18.55], [5.96, 6.15, 19.56], [5.96, 8.97, 20.46], [5.96, 2.38, 21.39], [5.96, 5.12, 22.36], [5.96, 7.97, 23.34], [1.49, 0.44, 3.06], [1.49, 7.03, 3.98], [1.49, 4.18, 4.97], [1.49, 1.39, 5.89], [1.49, 7.96, 6.85], [1.49, 5.16, 7.8], [1.5, 2.33, 8.82], [1.52, 8.88, 9.65], [1.5, 6.06, 10.78], [1.48, 0.48, 12.64], [1.6, 3.47, 13.9], [1.5, 6.24, 14.68], [1.48, 9.06, 15.73], [1.48, 2.41, 16.62], [1.48, 5.26, 17.64], [1.49, 8.04, 18.57], [1.49, 1.46, 19.53], [1.49, 4.23, 20.46], [1.49, 7.08, 21.45], [1.49, 0.46, 22.36], [4.47, 0.44, 3.06], [4.47, 7.04, 3.98], [4.47, 4.18, 4.97], [4.47, 1.39, 5.89], [4.47, 7.97, 6.86], [4.47, 5.14, 7.84], [4.47, 2.32, 8.79], [4.47, 8.97, 9.7], [4.47, 6.11, 10.74], [4.46, 3.34, 11.42], [4.47, 0.51, 12.68], [4.47, 3.44, 14.0], [4.47, 6.24, 14.66], [4.47, 9.04, 15.75], [4.47, 2.4, 16.65], [4.47, 5.26, 17.65], [4.47, 8.05, 18.58], [4.47, 1.46, 19.53], [4.47, 4.23, 20.46], [4.47, 7.08, 21.45], [4.47, 0.46, 22.36], [7.45, 0.44, 3.06], [7.44, 7.03, 3.98], [7.45, 4.18, 4.97], [7.45, 1.39, 5.89], [7.45, 7.96, 6.85], [7.44, 5.16, 7.8], [7.44, 2.33, 8.82], [7.41, 8.88, 9.65], [7.44, 6.06, 10.78], [8.93, 3.1, 11.8], [7.46, 0.48, 12.64], [7.34, 3.48, 13.9], [7.43, 6.24, 14.68], [7.46, 9.06, 15.73], [7.46, 2.41, 16.62], [7.46, 5.26, 17.64], [7.45, 8.04, 18.57], [7.45, 1.46, 19.53], [7.45, 4.23, 20.46], [7.45, 7.08, 21.45], [7.45, 0.46, 22.36]]}, "run_times": ["search for forms and paths on the learned potential PET-MAD (155 atoms): 3,148 s on 16 vCPUs (AMD EPYC).", "r²SCAN relaxations of forms, paths and saddles in our DFT code, 16 runs (127 to 155 atoms): 174 to 4,251 s each on 8 vCPUs (AMD EPYC, AMD EPYC 9755, Intel Xeon).", "search for forms and paths on the learned potential PET-MAD, 5 runs (127 to 155 atoms): 5 to 1,751 s each on 8 vCPUs (AMD EPYC).", "r²SCAN single point, with a search for lower electronic states, in our DFT code, 12 runs (128 to 155 atoms): 207 to 1,189 s each on 16 vCPUs (AMD EPYC, Intel Xeon).", "r²SCAN single point, with a search for lower electronic states, in our DFT code, 2 runs (127 to 155 atoms): 31 to 41 s each on one H100.", "PBEsol stresses of the perfect crystal, for its lattice, in our DFT code (2 atoms): 10 s on 16 vCPUs (AMD EPYC).", "PBEsol single point, with a search for lower electronic states, in our DFT code, 4 runs (128 to 155 atoms): 87 to 700 s each on 16 vCPUs (AMD EPYC, Intel Xeon).", "RPBE stresses of the perfect crystal, for its lattice, in our DFT code (2 atoms): 8 s on 16 vCPUs (AMD EPYC).", "RPBE single point, with a search for lower electronic states, in our DFT code, 4 runs (128 to 155 atoms): 80 to 496 s each on 16 vCPUs (AMD EPYC, Intel Xeon).", "r²SCAN single point, with a search for lower electronic states, in our DFT code, 9 runs (127 to 156 atoms): 28 to 38 s each on one H200.", "PBEsol single point, with a search for lower electronic states, in our DFT code, 3 runs (127 to 156 atoms): 18 to 21 s each on one H200.", "RPBE single point, with a search for lower electronic states, in our DFT code, 2 runs (127 to 156 atoms): 21 to 25 s each on one H200.", "RPBE single point, with a search for lower electronic states, in our DFT code (127 atoms): 18 s on one H100."]}